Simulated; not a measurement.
{"series": "The ideal strength of fcc crystals in tension along [2 1 0]", "what_changes": "the crystal", "about": "These values are gathered from the members' own records, and the series may have further members that aren't given here. A pair of members is compared in the methods that have both. The methods disagree on it if two put it in opposite orders, each by more than any stated margin, and it's otherwise too close to tell if one is within that margin. Signs are counted likewise. A percentage is null where the mean size is within the margin. Agreement between methods doesn't show that they're right.", "quantities": [{"quantity": "the peak stress, in GPa", "methods_and_checks": ["The ideal strength is the first peak of the true stress against the engineering strain, along a path that keeps the cell's periodicity and the symmetry that the load leaves. It is an upper bound for a crystal with no defects, and real ones usually fail far below it. Each functional followed its own path in VASP 6.6.1 (a patched build). On the cases calculated so far, the main method missed its check against published measurements, most of them taken from abstracts or at second hand: the limit in tension should be at least the strength of the best whiskers, nanowires and sheets, and was 2.4 times that at the median of 31 axes. But it was over 10% below in 5, mostly fcc metals along [1 1 0], whose measurements are themselves doubtful. Over all, the order was right in 84% of the pairs whose measurements differ by over 30%."], "members": [{"member": "fcc Al", "r2SCAN": 6.97, "PBEsol": 5.54, "RPBE": 5.01}, {"member": "fcc Cu", "r2SCAN": 6.04, "PBEsol": 6.32, "RPBE": 4.94}, {"member": "fcc Ru", "note": "In r²SCAN the path becomes unstable at about 5.5% strain and 20.6 GPa, which is 50% of its highest stress, by a soft phonon at q = (0, 1, 0). Beyond that the crystal would leave this path. It may fail there, or turn into a less symmetric form that carries more, which wasn't followed.", "r2SCAN": 41.4, "PBEsol": 42.6, "RPBE": 36.6}, {"member": "fcc Rh", "r2SCAN": 21.7, "PBEsol": 24.1, "RPBE": 19.4}, {"member": "fcc Ir", "note": "In r²SCAN the path becomes unstable at about 8.4% strain and 31.6 GPa, which is 96% of its highest stress, by a soft phonon at q = (0.5, 0.5, -0.5). Beyond that the crystal would leave this path. It may fail there, or turn into a less symmetric form that carries more, which wasn't followed.", "r2SCAN": 32.9, "PBEsol": 33.9, "RPBE": 29.1}], "agreement": {"margin": 0.2, "all methods": {"on_each_member's_sign": {"agree": 5, "disagree": 0}, "on_each_pair's_order": {"agree": 9, "disagree": 1}}, "PBEsol against r2SCAN": {"on_each_member's_sign": {"agree": 5, "disagree": 0}, "on_each_pair's_order": {"agree": 9, "disagree": 1}, "mean_difference": 0.69, "mean_absolute_difference_as_percent_of_the_mean_size": 5.8, "mean_absolute_difference_in_changes_between_members_as_percent_of_their_mean_size": 8.9}, "RPBE against r2SCAN": {"on_each_member's_sign": {"agree": 5, "disagree": 0}, "on_each_pair's_order": {"agree": 9, "disagree": 0, "too_close_to_tell": 1}, "mean_difference": -2.79, "mean_absolute_difference_as_percent_of_the_mean_size": 12.8, "mean_absolute_difference_in_changes_between_members_as_percent_of_their_mean_size": 9.6}}}, {"quantity": "the strain at the peak, in per cent", "methods_and_checks": ["The ideal strength is the first peak of the true stress against the engineering strain, along a path that keeps the cell's periodicity and the symmetry that the load leaves. It is an upper bound for a crystal with no defects, and real ones usually fail far below it. Each functional followed its own path in VASP 6.6.1 (a patched build). On the cases calculated so far, the main method missed its check against published measurements, most of them taken from abstracts or at second hand: the limit in tension should be at least the strength of the best whiskers, nanowires and sheets, and was 2.4 times that at the median of 31 axes. But it was over 10% below in 5, mostly fcc metals along [1 1 0], whose measurements are themselves doubtful. Over all, the order was right in 84% of the pairs whose measurements differ by over 30%."], "members": [{"member": "fcc Al", "r2SCAN": 12.5, "PBEsol": 15.0, "RPBE": 15.0}, {"member": "fcc Cu", "r2SCAN": 7.5, "PBEsol": 7.5, "RPBE": 7.5}, {"member": "fcc Ru", "note": "In r²SCAN the path becomes unstable at about 5.5% strain and 20.6 GPa, which is 50% of its highest stress, by a soft phonon at q = (0, 1, 0). Beyond that the crystal would leave this path. It may fail there, or turn into a less symmetric form that carries more, which wasn't followed.", "r2SCAN": 16.1, "PBEsol": 16.0, "RPBE": 16.0}, {"member": "fcc Rh", "r2SCAN": 10.0, "PBEsol": 10.0, "RPBE": 10.0}, {"member": "fcc Ir", "note": "In r²SCAN the path becomes unstable at about 8.4% strain and 31.6 GPa, which is 96% of its highest stress, by a soft phonon at q = (0.5, 0.5, -0.5). Beyond that the crystal would leave this path. It may fail there, or turn into a less symmetric form that carries more, which wasn't followed.", "r2SCAN": 10.0, "PBEsol": 10.0, "RPBE": 10.0}], "agreement": {"margin": 2.0, "all methods": {"on_each_member's_sign": {"agree": 5, "disagree": 0}, "on_each_pair's_order": {"agree": 8, "disagree": 0, "too_close_to_tell": 2}}, "PBEsol against r2SCAN": {"on_each_member's_sign": {"agree": 5, "disagree": 0}, "on_each_pair's_order": {"agree": 8, "disagree": 0, "too_close_to_tell": 2}, "mean_difference": 0.48, "mean_absolute_difference_as_percent_of_the_mean_size": 4.6, "mean_absolute_difference_in_changes_between_members_as_percent_of_their_mean_size": 26.4}, "RPBE against r2SCAN": {"on_each_member's_sign": {"agree": 5, "disagree": 0}, "on_each_pair's_order": {"agree": 8, "disagree": 0, "too_close_to_tell": 2}, "mean_difference": 0.48, "mean_absolute_difference_as_percent_of_the_mean_size": 4.6, "mean_absolute_difference_in_changes_between_members_as_percent_of_their_mean_size": 26.4}}}]}